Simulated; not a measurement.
{"series": "On β-ZrF₄(100) with one added ZrF₄ unit, one Zr atom takes 1 of a neutral base", "what_changes": "the ligand", "about": "These values are gathered from the members' own records, and the series may have further members that aren't given here. A pair of members is compared in the methods that have both. The methods disagree on it if two put it in opposite orders, each by more than any stated margin, and it's otherwise too close to tell if one is within that margin. Signs are counted likewise. A percentage is null where the mean size is within the margin. Agreement between methods doesn't show that they're right.", "quantities": [{"quantity": "the energy to take up the last ligand, in eV", "methods_and_checks": ["A model of a step in thermal atomic layer etching. Materials and reagents are varied systematically, so this pair needn't be a known or workable etch. Each value is the energy of its equation's right side less the left, so a large positive one is a very unfavourable step. What isn't in square brackets is a gas. Each gas is the one written molecule, though some would condense or form dimers, as those of Al and Ga do strongly. Plane-wave PAW DFT, with no zero-point terms. Learned potentials proposed the structures, r²SCAN+rVV10 converged them, and any other method is a single point on those. RPBE has no dispersion term, so can put a state that dispersion binds, as it does a large adsorbed molecule, far too high. This sort of step hasn't been checked against measurements on surfaces. With two or more ligands on the atom, one search alone can miss a far lower form. "], "members": [{"member": "CH₃CN", "note": "[surface] + CH₃CN → [Zr with 1 CH₃CN]. It starts from a rebuilt surface, 0.06 eV below the prepared one in r²SCAN+rVV10, in which the Zr atom has 6 F as neighbours. HSE06-D3(BJ), rev-vdW-DF2 and above all RPBE put the prepared surface below the rebuilt one, which shifts their values wherever only one side is rebuilt. With 1 CH₃CN, 1 of the surface's own F has gone to a new site, and that state's energy includes this, on which the methods can differ much.", "HSE06-D3(BJ)": -1.58, "rev-vdW-DF2": -1.54, "ωB97M-V": -1.37}, {"member": "CO", "note": "[surface] + CO → [Zr with 1 CO]. It starts from a rebuilt surface, 0.06 eV below the prepared one in r²SCAN+rVV10, in which the Zr atom has 6 F as neighbours. HSE06-D3(BJ), rev-vdW-DF2 and above all RPBE put the prepared surface below the rebuilt one, which shifts their values wherever only one side is rebuilt.", "r²SCAN+rVV10": -0.45, "ωB97M-V": -0.36}, {"member": "DME", "note": "[surface] + DME → [Zr with 1 DME]. It starts from a rebuilt surface, 0.06 eV below the prepared one in r²SCAN+rVV10, in which the Zr atom has 6 F as neighbours. HSE06-D3(BJ), rev-vdW-DF2 and above all RPBE put the prepared surface below the rebuilt one, which shifts their values wherever only one side is rebuilt. With 1 DME, 1 of the surface's own F has gone to a new site, and that state's energy includes this, on which the methods can differ much. DME is 1,2-dimethoxyethane.", "r²SCAN+rVV10": -2.28, "HSE06-D3(BJ)": -2.21, "rev-vdW-DF2": -2.05, "ωB97M-V": -2.32}, {"member": "NH₃", "note": "[surface] + NH₃ → [Zr with 1 NH₃]. It starts from a rebuilt surface, 0.06 eV below the prepared one in r²SCAN+rVV10, in which the Zr atom has 6 F as neighbours. HSE06-D3(BJ), rev-vdW-DF2 and above all RPBE put the prepared surface below the rebuilt one, which shifts their values wherever only one side is rebuilt. With 1 NH₃, 1 of the surface's own F has gone to a new site, and that state's energy includes this, on which the methods can differ much.", "r²SCAN+rVV10": -1.56, "HSE06-D3(BJ)": -1.63, "ωB97M-V": -1.49}, {"member": "NMe₃", "note": "[surface] + NMe₃ → [Zr with 1 NMe₃]. It starts from a rebuilt surface, 0.06 eV below the prepared one in r²SCAN+rVV10, in which the Zr atom has 6 F as neighbours. HSE06-D3(BJ), rev-vdW-DF2 and above all RPBE put the prepared surface below the rebuilt one, which shifts their values wherever only one side is rebuilt. NMe₃ is trimethylamine.", "rev-vdW-DF2": -1.48, "ωB97M-V": -1.47}, {"member": "N₂H₄", "note": "[surface] + N₂H₄ → [Zr with 1 N₂H₄]. It starts from a rebuilt surface, 0.06 eV below the prepared one in r²SCAN+rVV10, in which the Zr atom has 6 F as neighbours. HSE06-D3(BJ), rev-vdW-DF2 and above all RPBE put the prepared surface below the rebuilt one, which shifts their values wherever only one side is rebuilt. With 1 N₂H₄, 1 of the surface's own F has gone to a new site, and that state's energy includes this, on which the methods can differ much.", "r²SCAN+rVV10": -2.25, "rev-vdW-DF2": -2.13, "ωB97M-V": -2.16}, {"member": "PEt₃", "note": "[surface] + PEt₃ → [Zr with 1 PEt₃]. It starts from a rebuilt surface, 0.06 eV below the prepared one in r²SCAN+rVV10, in which the Zr atom has 6 F as neighbours. HSE06-D3(BJ), rev-vdW-DF2 and above all RPBE put the prepared surface below the rebuilt one, which shifts their values wherever only one side is rebuilt. With 1 PEt₃, 1 of the surface's own F has gone to a new site, and that state's energy includes this, on which the methods can differ much. PEt₃ is triethylphosphine. By a learned potential, the surface with 1 PEt₃ on its Zr atom is metastable by about 0.7 eV.", "r²SCAN+rVV10": -1.58, "rev-vdW-DF2": -1.43, "RPBE": -0.8, "ωB97M-V": -1.47}, {"member": "PMe₃", "note": "[surface] + PMe₃ → [Zr with 1 PMe₃]. It starts from a rebuilt surface, 0.06 eV below the prepared one in r²SCAN+rVV10, in which the Zr atom has 6 F as neighbours. HSE06-D3(BJ), rev-vdW-DF2 and above all RPBE put the prepared surface below the rebuilt one, which shifts their values wherever only one side is rebuilt. PMe₃ is trimethylphosphine. By a learned potential, the surface with 1 PMe₃ on its Zr atom is metastable by about 1.6 eV.", "r²SCAN+rVV10": -1.43, "HSE06-D3(BJ)": -1.62, "rev-vdW-DF2": -1.42}, {"member": "THF", "note": "[surface] + THF → [Zr with 1 THF]. It starts from a rebuilt surface, 0.06 eV below the prepared one in r²SCAN+rVV10, in which the Zr atom has 6 F as neighbours. HSE06-D3(BJ), rev-vdW-DF2 and above all RPBE put the prepared surface below the rebuilt one, which shifts their values wherever only one side is rebuilt. THF is tetrahydrofuran.", "r²SCAN+rVV10": -1.49, "HSE06-D3(BJ)": -1.56, "rev-vdW-DF2": -1.48, "ωB97M-V": -1.47}, {"member": "TMEDA", "note": "[surface] + TMEDA → [Zr with 1 TMEDA]. It starts from a rebuilt surface, 0.06 eV below the prepared one in r²SCAN+rVV10, in which the Zr atom has 6 F as neighbours. HSE06-D3(BJ), rev-vdW-DF2 and above all RPBE put the prepared surface below the rebuilt one, which shifts their values wherever only one side is rebuilt. With 1 TMEDA, 1 of the surface's own F has gone to a new site, and that state's energy includes this, on which the methods can differ much. TMEDA is tetramethylethylenediamine.", "r²SCAN+rVV10": -2.82, "HSE06-D3(BJ)": -2.73, "rev-vdW-DF2": -2.5, "ωB97M-V": -2.83}, {"member": "en", "note": "[surface] + en → [Zr with 1 en]. It starts from a rebuilt surface, 0.06 eV below the prepared one in r²SCAN+rVV10, in which the Zr atom has 6 F as neighbours. HSE06-D3(BJ), rev-vdW-DF2 and above all RPBE put the prepared surface below the rebuilt one, which shifts their values wherever only one side is rebuilt. With 1 en, 1 of the surface's own F has gone to a new site, and that state's energy includes this, on which the methods can differ much. en is ethylenediamine.", "r²SCAN+rVV10": -3.18, "HSE06-D3(BJ)": -3.19, "rev-vdW-DF2": -3.01, "ωB97M-V": -3.15}, {"member": "py", "note": "[surface] + pyridine → [Zr with 1 py]. It starts from a rebuilt surface, 0.06 eV below the prepared one in r²SCAN+rVV10, in which the Zr atom has 6 F as neighbours. HSE06-D3(BJ), rev-vdW-DF2 and above all RPBE put the prepared surface below the rebuilt one, which shifts their values wherever only one side is rebuilt. With 1 py, 1 of the surface's own F has gone to a new site, and that state's energy includes this, on which the methods can differ much. py is pyridine.", "r²SCAN+rVV10": -1.63, "HSE06-D3(BJ)": -1.87, "ωB97M-V": -1.64}]}, {"quantity": "the energy for the atom to leave with its ligands, in eV", "methods_and_checks": ["A model of a step in thermal atomic layer etching. Materials and reagents are varied systematically, so this pair needn't be a known or workable etch. Each value is the energy of its equation's right side less the left, so a large positive one is a very unfavourable step. What isn't in square brackets is a gas. Each gas is the one written molecule, though some would condense or form dimers, as those of Al and Ga do strongly. Plane-wave PAW DFT, with no zero-point terms. Learned potentials proposed the structures, r²SCAN+rVV10 converged them, and any other method is a single point on those. RPBE has no dispersion term, so can put a state that dispersion binds, as it does a large adsorbed molecule, far too high. This sort of step hasn't been checked against measurements on surfaces. With two or more ligands on the atom, one search alone can miss a far lower form. "], "members": [{"member": "CH₃CN", "note": "[Zr with 1 CH₃CN] → [vacancy] + ZrF₄(CH₃CN). It starts from a rebuilt surface, 0.06 eV below the prepared one in r²SCAN+rVV10, in which the Zr atom has 6 F as neighbours. HSE06-D3(BJ), rev-vdW-DF2 and above all RPBE put the prepared surface below the rebuilt one, which shifts their values wherever only one side is rebuilt. With 1 CH₃CN, 1 of the surface's own F has gone to a new site, and that state's energy includes this, on which the methods can differ much.", "r²SCAN+rVV10": 2.67, "HSE06-D3(BJ)": 2.37, "rev-vdW-DF2": 2.04, "RPBE": 0.33, "ωB97M-V": 2.7}, {"member": "CO", "note": "[Zr with 1 CO] → [vacancy] + ZrF₄(CO). It starts from a rebuilt surface, 0.06 eV below the prepared one in r²SCAN+rVV10, in which the Zr atom has 6 F as neighbours. HSE06-D3(BJ), rev-vdW-DF2 and above all RPBE put the prepared surface below the rebuilt one, which shifts their values wherever only one side is rebuilt.", "r²SCAN+rVV10": 2.21, "HSE06-D3(BJ)": 1.82, "rev-vdW-DF2": 1.49, "RPBE": -0.18, "ωB97M-V": 2.18}, {"member": "DME", "note": "[Zr with 1 DME] → [vacancy] + ZrF₄(DME). It starts from a rebuilt surface, 0.06 eV below the prepared one in r²SCAN+rVV10, in which the Zr atom has 6 F as neighbours. HSE06-D3(BJ), rev-vdW-DF2 and above all RPBE put the prepared surface below the rebuilt one, which shifts their values wherever only one side is rebuilt. With 1 DME, 1 of the surface's own F has gone to a new site, and that state's energy includes this, on which the methods can differ much.", "r²SCAN+rVV10": 2.94, "HSE06-D3(BJ)": 2.56, "rev-vdW-DF2": 2.08, "RPBE": -0.31, "ωB97M-V": 2.99}, {"member": "NH₃", "note": "[Zr with 1 NH₃] → [vacancy] + ZrF₄(NH₃). It starts from a rebuilt surface, 0.06 eV below the prepared one in r²SCAN+rVV10, in which the Zr atom has 6 F as neighbours. HSE06-D3(BJ), rev-vdW-DF2 and above all RPBE put the prepared surface below the rebuilt one, which shifts their values wherever only one side is rebuilt. With 1 NH₃, 1 of the surface's own F has gone to a new site, and that state's energy includes this, on which the methods can differ much.", "r²SCAN+rVV10": 2.6, "HSE06-D3(BJ)": 2.16, "rev-vdW-DF2": 1.78, "ωB97M-V": 2.56}, {"member": "NMe₃", "note": "[Zr with 1 NMe₃] → [vacancy] + ZrF₄(NMe₃). It starts from a rebuilt surface, 0.06 eV below the prepared one in r²SCAN+rVV10, in which the Zr atom has 6 F as neighbours. HSE06-D3(BJ), rev-vdW-DF2 and above all RPBE put the prepared surface below the rebuilt one, which shifts their values wherever only one side is rebuilt.", "r²SCAN+rVV10": 2.38, "HSE06-D3(BJ)": 1.97, "rev-vdW-DF2": 1.64, "ωB97M-V": 2.37}, {"member": "N₂H₄", "note": "[Zr with 1 N₂H₄] → [vacancy] + ZrF₄(N₂H₄). It starts from a rebuilt surface, 0.06 eV below the prepared one in r²SCAN+rVV10, in which the Zr atom has 6 F as neighbours. HSE06-D3(BJ), rev-vdW-DF2 and above all RPBE put the prepared surface below the rebuilt one, which shifts their values wherever only one side is rebuilt. With 1 N₂H₄, 1 of the surface's own F has gone to a new site, and that state's energy includes this, on which the methods can differ much.", "r²SCAN+rVV10": 3.23, "HSE06-D3(BJ)": 2.75, "rev-vdW-DF2": 2.37, "RPBE": 0.13, "ωB97M-V": 3.19}, {"member": "PEt₃", "note": "[Zr with 1 PEt₃] → [vacancy] + ZrF₄(PEt₃). It starts from a rebuilt surface, 0.06 eV below the prepared one in r²SCAN+rVV10, in which the Zr atom has 6 F as neighbours. HSE06-D3(BJ), rev-vdW-DF2 and above all RPBE put the prepared surface below the rebuilt one, which shifts their values wherever only one side is rebuilt. With 1 PEt₃, 1 of the surface's own F has gone to a new site, and that state's energy includes this, on which the methods can differ much. By a learned potential, the surface with 1 PEt₃ on its Zr atom is metastable by about 0.7 eV.", "r²SCAN+rVV10": 2.69, "HSE06-D3(BJ)": 2.33, "rev-vdW-DF2": 1.8, "ωB97M-V": 2.65}, {"member": "PMe₃", "note": "[Zr with 1 PMe₃] → [vacancy] + ZrF₄(PMe₃). It starts from a rebuilt surface, 0.06 eV below the prepared one in r²SCAN+rVV10, in which the Zr atom has 6 F as neighbours. HSE06-D3(BJ), rev-vdW-DF2 and above all RPBE put the prepared surface below the rebuilt one, which shifts their values wherever only one side is rebuilt. By a learned potential, the surface with 1 PMe₃ on its Zr atom is metastable by about 1.6 eV.", "r²SCAN+rVV10": 2.62, "HSE06-D3(BJ)": 2.25, "rev-vdW-DF2": 1.85, "RPBE": -0.12, "ωB97M-V": 2.58}, {"member": "THF", "note": "[Zr with 1 THF] → [vacancy] + ZrF₄(THF). It starts from a rebuilt surface, 0.06 eV below the prepared one in r²SCAN+rVV10, in which the Zr atom has 6 F as neighbours. HSE06-D3(BJ), rev-vdW-DF2 and above all RPBE put the prepared surface below the rebuilt one, which shifts their values wherever only one side is rebuilt.", "r²SCAN+rVV10": 2.54, "HSE06-D3(BJ)": 2.17, "rev-vdW-DF2": 1.8, "RPBE": -0.12, "ωB97M-V": 2.55}, {"member": "TMEDA", "note": "[Zr with 1 TMEDA] → [vacancy] + ZrF₄(TMEDA). It starts from a rebuilt surface, 0.06 eV below the prepared one in r²SCAN+rVV10, in which the Zr atom has 6 F as neighbours. HSE06-D3(BJ), rev-vdW-DF2 and above all RPBE put the prepared surface below the rebuilt one, which shifts their values wherever only one side is rebuilt. With 1 TMEDA, 1 of the surface's own F has gone to a new site, and that state's energy includes this, on which the methods can differ much.", "r²SCAN+rVV10": 2.88, "HSE06-D3(BJ)": 2.44, "rev-vdW-DF2": 1.95, "RPBE": -0.64, "ωB97M-V": 2.87}, {"member": "en", "note": "[Zr with 1 en] → [vacancy] + ZrF₄(en). It starts from a rebuilt surface, 0.06 eV below the prepared one in r²SCAN+rVV10, in which the Zr atom has 6 F as neighbours. HSE06-D3(BJ), rev-vdW-DF2 and above all RPBE put the prepared surface below the rebuilt one, which shifts their values wherever only one side is rebuilt. With 1 en, 1 of the surface's own F has gone to a new site, and that state's energy includes this, on which the methods can differ much.", "r²SCAN+rVV10": 3.38, "HSE06-D3(BJ)": 2.96, "rev-vdW-DF2": 2.53, "ωB97M-V": 3.36}, {"member": "py", "note": "[Zr with 1 py] → [vacancy] + ZrF₄(py). It starts from a rebuilt surface, 0.06 eV below the prepared one in r²SCAN+rVV10, in which the Zr atom has 6 F as neighbours. HSE06-D3(BJ), rev-vdW-DF2 and above all RPBE put the prepared surface below the rebuilt one, which shifts their values wherever only one side is rebuilt. With 1 py, 1 of the surface's own F has gone to a new site, and that state's energy includes this, on which the methods can differ much.", "r²SCAN+rVV10": 2.6, "HSE06-D3(BJ)": 2.35, "rev-vdW-DF2": 1.98, "RPBE": 0.2, "ωB97M-V": 2.63}]}, {"quantity": "the energy of the whole removal from this site, in eV", "methods_and_checks": ["A model of a step in thermal atomic layer etching. Materials and reagents are varied systematically, so this pair needn't be a known or workable etch. Each value is the energy of its equation's right side less the left, so a large positive one is a very unfavourable step. What isn't in square brackets is a gas. Each gas is the one written molecule, though some would condense or form dimers, as those of Al and Ga do strongly. Plane-wave PAW DFT, with no zero-point terms. Learned potentials proposed the structures, r²SCAN+rVV10 converged them, and any other method is a single point on those. RPBE has no dispersion term, so can put a state that dispersion binds, as it does a large adsorbed molecule, far too high. This sort of step hasn't been checked against measurements on surfaces. With two or more ligands on the atom, one search alone can miss a far lower form. "], "members": [{"member": "CH₃CN", "note": "[surface] + CH₃CN → [vacancy] + ZrF₄(CH₃CN). It starts from a rebuilt surface, 0.06 eV below the prepared one in r²SCAN+rVV10, in which the Zr atom has 6 F as neighbours. HSE06-D3(BJ), rev-vdW-DF2 and above all RPBE put the prepared surface below the rebuilt one, which shifts their values wherever only one side is rebuilt.", "r²SCAN+rVV10": 1.29, "rev-vdW-DF2": 0.5, "ωB97M-V": 1.33}, {"member": "CO", "note": "[surface] + CO → [vacancy] + ZrF₄(CO). It starts from a rebuilt surface, 0.06 eV below the prepared one in r²SCAN+rVV10, in which the Zr atom has 6 F as neighbours. HSE06-D3(BJ), rev-vdW-DF2 and above all RPBE put the prepared surface below the rebuilt one, which shifts their values wherever only one side is rebuilt.", "r²SCAN+rVV10": 1.76, "ωB97M-V": 1.82}, {"member": "DME", "note": "[surface] + DME → [vacancy] + ZrF₄(DME). It starts from a rebuilt surface, 0.06 eV below the prepared one in r²SCAN+rVV10, in which the Zr atom has 6 F as neighbours. HSE06-D3(BJ), rev-vdW-DF2 and above all RPBE put the prepared surface below the rebuilt one, which shifts their values wherever only one side is rebuilt.", "r²SCAN+rVV10": 0.67, "rev-vdW-DF2": 0.03, "ωB97M-V": 0.67}, {"member": "NH₃", "note": "[surface] + NH₃ → [vacancy] + ZrF₄(NH₃). It starts from a rebuilt surface, 0.06 eV below the prepared one in r²SCAN+rVV10, in which the Zr atom has 6 F as neighbours. HSE06-D3(BJ), rev-vdW-DF2 and above all RPBE put the prepared surface below the rebuilt one, which shifts their values wherever only one side is rebuilt.", "r²SCAN+rVV10": 1.04, "ωB97M-V": 1.07}, {"member": "NMe₃", "note": "[surface] + NMe₃ → [vacancy] + ZrF₄(NMe₃). It starts from a rebuilt surface, 0.06 eV below the prepared one in r²SCAN+rVV10, in which the Zr atom has 6 F as neighbours. HSE06-D3(BJ), rev-vdW-DF2 and above all RPBE put the prepared surface below the rebuilt one, which shifts their values wherever only one side is rebuilt.", "r²SCAN+rVV10": 0.87, "ωB97M-V": 0.89}, {"member": "N₂H₄", "note": "[surface] + N₂H₄ → [vacancy] + ZrF₄(N₂H₄). It starts from a rebuilt surface, 0.06 eV below the prepared one in r²SCAN+rVV10, in which the Zr atom has 6 F as neighbours. HSE06-D3(BJ), rev-vdW-DF2 and above all RPBE put the prepared surface below the rebuilt one, which shifts their values wherever only one side is rebuilt.", "r²SCAN+rVV10": 0.99, "ωB97M-V": 1.03}, {"member": "PEt₃", "note": "[surface] + PEt₃ → [vacancy] + ZrF₄(PEt₃). It starts from a rebuilt surface, 0.06 eV below the prepared one in r²SCAN+rVV10, in which the Zr atom has 6 F as neighbours. HSE06-D3(BJ), rev-vdW-DF2 and above all RPBE put the prepared surface below the rebuilt one, which shifts their values wherever only one side is rebuilt.", "r²SCAN+rVV10": 1.11, "ωB97M-V": 1.18}, {"member": "PMe₃", "note": "[surface] + PMe₃ → [vacancy] + ZrF₄(PMe₃). It starts from a rebuilt surface, 0.06 eV below the prepared one in r²SCAN+rVV10, in which the Zr atom has 6 F as neighbours. HSE06-D3(BJ), rev-vdW-DF2 and above all RPBE put the prepared surface below the rebuilt one, which shifts their values wherever only one side is rebuilt.", "r²SCAN+rVV10": 1.18, "ωB97M-V": 1.26}, {"member": "THF", "note": "[surface] + THF → [vacancy] + ZrF₄(THF). It starts from a rebuilt surface, 0.06 eV below the prepared one in r²SCAN+rVV10, in which the Zr atom has 6 F as neighbours. HSE06-D3(BJ), rev-vdW-DF2 and above all RPBE put the prepared surface below the rebuilt one, which shifts their values wherever only one side is rebuilt.", "r²SCAN+rVV10": 1.05, "ωB97M-V": 1.08}, {"member": "TMEDA", "note": "[surface] + TMEDA → [vacancy] + ZrF₄(TMEDA). It starts from a rebuilt surface, 0.06 eV below the prepared one in r²SCAN+rVV10, in which the Zr atom has 6 F as neighbours. HSE06-D3(BJ), rev-vdW-DF2 and above all RPBE put the prepared surface below the rebuilt one, which shifts their values wherever only one side is rebuilt.", "r²SCAN+rVV10": 0.06, "ωB97M-V": 0.05}, {"member": "en", "note": "[surface] + en → [vacancy] + ZrF₄(en). It starts from a rebuilt surface, 0.06 eV below the prepared one in r²SCAN+rVV10, in which the Zr atom has 6 F as neighbours. HSE06-D3(BJ), rev-vdW-DF2 and above all RPBE put the prepared surface below the rebuilt one, which shifts their values wherever only one side is rebuilt.", "r²SCAN+rVV10": 0.19}, {"member": "py", "note": "[surface] + pyridine → [vacancy] + ZrF₄(py). It starts from a rebuilt surface, 0.06 eV below the prepared one in r²SCAN+rVV10, in which the Zr atom has 6 F as neighbours. HSE06-D3(BJ), rev-vdW-DF2 and above all RPBE put the prepared surface below the rebuilt one, which shifts their values wherever only one side is rebuilt.", "r²SCAN+rVV10": 0.97, "ωB97M-V": 0.99}]}, {"quantity": "the energy of the whole removal from the bulk crystal, in eV", "methods_and_checks": ["A model of a step in thermal atomic layer etching. Materials and reagents are varied systematically, so this pair needn't be a known or workable etch. Each value is the energy of its equation's right side less the left, so a large positive one is a very unfavourable step. What isn't in square brackets is a gas. Each gas is the one written molecule, though some would condense or form dimers, as those of Al and Ga do strongly. Plane-wave PAW DFT, with no zero-point terms. Learned potentials proposed the structures, r²SCAN+rVV10 converged them, and any other method is a single point on those. RPBE has no dispersion term, so can put a state that dispersion binds, as it does a large adsorbed molecule, far too high. This sort of step hasn't been checked against measurements on surfaces. With two or more ligands on the atom, one search alone can miss a far lower form. "], "members": [{"member": "CH₃CN", "note": "[Zr's share of the crystal] + CH₃CN → ZrF₄(CH₃CN).", "r²SCAN+rVV10": 1.78, "rev-vdW-DF2": 1.18, "RPBE": -0.09, "ωB97M-V": 1.83}, {"member": "CO", "note": "[Zr's share of the crystal] + CO → ZrF₄(CO).", "r²SCAN+rVV10": 2.25, "HSE06-D3(BJ)": 1.99, "rev-vdW-DF2": 1.62, "RPBE": 0.27, "ωB97M-V": 2.32}, {"member": "DME", "note": "[Zr's share of the crystal] + DME → ZrF₄(DME).", "r²SCAN+rVV10": 1.16, "HSE06-D3(BJ)": 1.09, "rev-vdW-DF2": 0.71, "RPBE": -0.07, "ωB97M-V": 1.18}, {"member": "NH₃", "note": "[Zr's share of the crystal] + NH₃ → ZrF₄(NH₃).", "HSE06-D3(BJ)": 1.29, "rev-vdW-DF2": 0.96, "RPBE": -0.31, "ωB97M-V": 1.57}, {"member": "NMe₃", "note": "[Zr's share of the crystal] + NMe₃ → ZrF₄(NMe₃).", "r²SCAN+rVV10": 1.36, "HSE06-D3(BJ)": 1.17, "rev-vdW-DF2": 0.83, "RPBE": -0.2, "ωB97M-V": 1.4}, {"member": "N₂H₄", "note": "[Zr's share of the crystal] + N₂H₄ → ZrF₄(N₂H₄).", "r²SCAN+rVV10": 1.48, "HSE06-D3(BJ)": 1.26, "rev-vdW-DF2": 0.92, "ωB97M-V": 1.54}, {"member": "PEt₃", "note": "[Zr's share of the crystal] + PEt₃ → ZrF₄(PEt₃).", "r²SCAN+rVV10": 1.6, "HSE06-D3(BJ)": 1.31, "rev-vdW-DF2": 1.04, "RPBE": -0.13, "ωB97M-V": 1.68}, {"member": "PMe₃", "note": "[Zr's share of the crystal] + PMe₃ → ZrF₄(PMe₃).", "r²SCAN+rVV10": 1.67, "rev-vdW-DF2": 1.1, "RPBE": -0.14, "ωB97M-V": 1.76}, {"member": "THF", "note": "[Zr's share of the crystal] + THF → ZrF₄(THF).", "HSE06-D3(BJ)": 1.36, "rev-vdW-DF2": 1.0, "RPBE": -0.11, "ωB97M-V": 1.58}, {"member": "TMEDA", "note": "[Zr's share of the crystal] + TMEDA → ZrF₄(TMEDA).", "HSE06-D3(BJ)": 0.46, "rev-vdW-DF2": 0.13, "RPBE": -0.52}, {"member": "en", "note": "[Zr's share of the crystal] + en → ZrF₄(en).", "r²SCAN+rVV10": 0.69, "HSE06-D3(BJ)": 0.52, "rev-vdW-DF2": 0.2, "RPBE": -0.72, "ωB97M-V": 0.71}, {"member": "py", "note": "[Zr's share of the crystal] + pyridine → ZrF₄(py).", "r²SCAN+rVV10": 1.46, "HSE06-D3(BJ)": 1.22, "rev-vdW-DF2": 0.89, "RPBE": -0.27, "ωB97M-V": 1.5}]}]}